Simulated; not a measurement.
{"series": "Adsorption of compounds of C on β-Si₃N₄(0001) with 6.0 OH and 6.0 NH per nm²", "what_changes": "the ligands", "about": "These values are gathered from the members' own records, and the series may have further members that aren't given here. A pair of members is compared in the methods that have both. The methods disagree on it if two put it in opposite orders, each by more than any stated margin, and it's otherwise too close to tell if one is within that margin. Signs are counted likewise. A percentage is null where the mean size is within the margin. Agreement between methods doesn't show that they're right.", "quantities": [{"quantity": "adsorption energy, in eV", "methods_and_checks": ["Plane-wave PAW DFT, with one adsorbate in a periodic slab's cell. A learned potential proposed the poses, r²SCAN+rVV10 relaxed the best, and the other functionals took its lowest structure, which they relaxed again on metals and left as it was elsewhere, so another form may be lower in them. Each value is for the lowest structure found in which the adsorbate stays whole, counted from the clean slab and the free adsorbate, and is negative for binding. A member that reacted in every start, or in effect in its lowest structure, is missing. Reactions weren't searched for and no barrier was calculated, so a member with no remark on a lower product may be only metastable too. Members can also differ in their cell, as each one's coverage shows, and unlike surfaces in their slab's thickness and in how fully they're ended."], "members": [{"member": "CH4", "note": "0.7 per nm²; no bond to the surface; counted from a metastable form of the clean slab; its class is unchecked against measurements", "r²SCAN+rVV10": -0.17, "rev-vdW-DF2": -0.12, "RPBE-D3": -0.16, "HSE06-D3": -0.15, "ωB97M-V": -0.18}, {"member": "CHF3", "note": "0.7 per nm²; no bond to the surface; counted from a metastable form of the clean slab; its class is unchecked against measurements", "r²SCAN+rVV10": -0.36, "rev-vdW-DF2": -0.25, "RPBE-D3": -0.21, "HSE06-D3": -0.24, "ωB97M-V": -0.34}, {"member": "CF4", "note": "0.7 per nm²; no bond to the surface; counted from a metastable form of the clean slab; its class is unchecked against measurements", "r²SCAN+rVV10": -0.29, "rev-vdW-DF2": -0.19, "RPBE-D3": -0.14, "HSE06-D3": -0.18, "ωB97M-V": -0.27}], "agreement": {"margin": 0.05, "all methods": {"on_each_member's_sign": {"agree": 3, "disagree": 0}, "on_each_pair's_order": {"agree": 1, "disagree": 0, "too_close_to_tell": 2}}, "rev-vdW-DF2 against r²SCAN+rVV10": {"on_each_member's_sign": {"agree": 3, "disagree": 0}, "on_each_pair's_order": {"agree": 3, "disagree": 0}, "mean_difference": 0.0867, "mean_absolute_difference_as_percent_of_the_mean_size": 31.7, "mean_absolute_difference_in_changes_between_members_as_percent_of_their_mean_size": 31.6}, "RPBE-D3 against r²SCAN+rVV10": {"on_each_member's_sign": {"agree": 3, "disagree": 0}, "on_each_pair's_order": {"agree": 1, "disagree": 0, "too_close_to_tell": 2}, "mean_difference": 0.103, "mean_absolute_difference_as_percent_of_the_mean_size": 37.8, "mean_absolute_difference_in_changes_between_members_as_percent_of_their_mean_size": 73.7}, "HSE06-D3 against r²SCAN+rVV10": {"on_each_member's_sign": {"agree": 3, "disagree": 0}, "on_each_pair's_order": {"agree": 2, "disagree": 0, "too_close_to_tell": 1}, "mean_difference": 0.0833, "mean_absolute_difference_as_percent_of_the_mean_size": 30.5, "mean_absolute_difference_in_changes_between_members_as_percent_of_their_mean_size": 52.6}, "ωB97M-V against r²SCAN+rVV10": {"on_each_member's_sign": {"agree": 3, "disagree": 0}, "on_each_pair's_order": {"agree": 3, "disagree": 0}, "mean_difference": 0.01, "mean_absolute_difference_as_percent_of_the_mean_size": 6.1, "mean_absolute_difference_in_changes_between_members_as_percent_of_their_mean_size": 15.8}}}]}